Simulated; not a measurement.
{"material": "Pb", "structure_type": "space group Fm-3m", "space_group": "Fm-3m (225)", "method": "Plane-wave PAW DFT, on a perfect, fully ordered crystal. r²SCAN, PBEsol and RPBE each relaxed it at 0 K within its space group, and searched its primitive cell for a lower electronic or magnetic state. Each keeps its own lattice. The main method is r²SCAN, whose lattice and moments any further method takes, with no such search. Spin–orbit coupling is left out unless it's named. The values are thermal means at 295 K over the interpolated bands' Fermi surface, of both spins. ρλ is the resistivity times the mean free path if every state has the same path, and at equal specularity and reflection a lower one usually means that walls and grain boundaries cost less. Its mean is that of the mean conductivity. The ballistic conductance is per area of the named plane. Sheets are counted in the double-zone scheme where the space group sticks bands together. These values have no lab check of their own.", "conventional_cell_by_method": {"r²SCAN": {"a_A": 4.9944}, "PBEsol": {"a_A": 4.9341}, "RPBE": {"a_A": 5.1057}}, "primitive_cell_in_r²SCAN": {"vectors_A": [[0.0, 2.4972, 2.4972], [2.4972, 0.0, 2.4972], [2.4972, 2.4972, 0.0]], "fractional_sites": [["Pb", 0.0, 0.0, 0.0]]}, "doubts": ["Some of these results are doubtful; see the notes after them."], "by_method": {"r²SCAN": {"rho_lambda_1e-16_ohm_m2": 8.17, "ballistic_conductance_1e15_S_m2": {"(001)": 0.963, "(110)": 0.871, "(111)": 0.919, "mean over all planes": 0.918}, "area_of_both_spins_per_A2": 37.4, "mean_speed_1e5_m_s": 14.9, "states_per_eV_and_atom": 0.495}, "PBEsol": {"rho_lambda_1e-16_ohm_m2": 7.95, "ballistic_conductance_1e15_S_m2": {"(001)": 0.99, "(110)": 0.896, "(111)": 0.945, "mean over all planes": 0.943}, "area_of_both_spins_per_A2": 38.5, "mean_speed_1e5_m_s": 14.7, "states_per_eV_and_atom": 0.499}, "RPBE": {"rho_lambda_1e-16_ohm_m2": 8.76, "ballistic_conductance_1e15_S_m2": {"(001)": 0.897, "(110)": 0.813, "(111)": 0.857, "mean over all planes": 0.856}, "area_of_both_spins_per_A2": 34.9, "mean_speed_1e5_m_s": 13.5, "states_per_eV_and_atom": 0.546}, "r²SCAN with spin–orbit coupling": {"rho_lambda_1e-16_ohm_m2": 8.63, "ballistic_conductance_1e15_S_m2": {"(001)": 0.912, "(110)": 0.824, "(111)": 0.87, "mean over all planes": 0.869}, "area_of_both_spins_per_A2": 35.4, "mean_speed_1e5_m_s": 13.4, "states_per_eV_and_atom": 0.526}, "LAK": {"rho_lambda_1e-16_ohm_m2": 8.28, "ballistic_conductance_1e15_S_m2": {"(001)": 0.95, "(110)": 0.86, "(111)": 0.907, "mean over all planes": 0.906}, "area_of_both_spins_per_A2": 36.9, "mean_speed_1e5_m_s": 14.8, "states_per_eV_and_atom": 0.493}, "TASK": {"rho_lambda_1e-16_ohm_m2": 8.29, "ballistic_conductance_1e15_S_m2": {"(001)": 0.948, "(110)": 0.858, "(111)": 0.906, "mean over all planes": 0.905}, "area_of_both_spins_per_A2": 36.9, "mean_speed_1e5_m_s": 15.9, "states_per_eV_and_atom": 0.459}, "HSE06": {"rho_lambda_1e-16_ohm_m2": 8.14, "ballistic_conductance_1e15_S_m2": {"(001)": 0.966, "(110)": 0.874, "(111)": 0.923, "mean over all planes": 0.921}, "area_of_both_spins_per_A2": 37.6, "mean_speed_1e5_m_s": 16.1, "states_per_eV_and_atom": 0.461}}, "mean_rho_lambda": {"range_across_methods_as_percent_of_their_mean": 9.7, "over_copper's_in_the_same_functional": {"r²SCAN": 1.24, "PBEsol": 1.22, "RPBE": 1.27, "r²SCAN with spin–orbit coupling": 1.31, "LAK": 1.26, "TASK": 1.26, "HSE06": 1.24}}, "sheets_in_r²SCAN_at_0_K_with_at_least_1_percent_of_the_area": [{"copies": 1, "form": "open", "percent_of_the_area": 62.0, "mean_speed_1e5_m_s": 13.6}, {"copies": 1, "form": "closed, around holes", "percent_of_the_area": 38.0, "mean_speed_1e5_m_s": 17.0}], "percent_of_the_projected_states_within_0.1_eV_of_the_Fermi_level_in_r²SCAN": {"Pb s": 11, "Pb p": 87, "Pb d": 2}, "notes_on_the_results": {"doubts": ["In r²SCAN and r²SCAN with spin–orbit coupling the program warned that its phonons hadn't converged with their meshes.", "Its lattice has imaginary harmonic phonons at 295 K in r²SCAN with spin–orbit coupling, of up to 1.5i meV. Whether the real crystal keeps this structure wasn't calculated."]}, "run_times": ["r²SCAN relaxation of the crystal, with a search for lower electronic states, in the DFT code (1 atoms): 26 s on 32 vCPUs (Intel Xeon).", "PBEsol relaxation of the crystal, with a search for lower electronic states, in the DFT code (1 atoms): 20 s on 32 vCPUs (Intel Xeon).", "RPBE relaxation of the crystal, with a search for lower electronic states, in the DFT code (1 atoms): 10 s on 32 vCPUs (Intel Xeon).", "r²SCAN Fermi surface, in the DFT code (1 atoms): 7 s on 16 vCPUs (Intel Xeon).", "PBEsol Fermi surface, in the DFT code (1 atoms): 10 s on 16 vCPUs (Intel Xeon).", "RPBE Fermi surface, in the DFT code (1 atoms): 4 s on 16 vCPUs (Intel Xeon 6975P-C).", "r²SCAN with spin–orbit coupling Fermi surface, in the DFT code (1 atoms): 8 s on 16 vCPUs (AMD EPYC 9755).", "LAK Fermi surface, in the DFT code (1 atoms): 6 s on 16 vCPUs (Intel Xeon 6975P-C).", "TASK Fermi surface, in the DFT code (1 atoms): 4 s on 16 vCPUs (AMD EPYC).", "HSE06 Fermi surface, in the DFT code (1 atoms): 10 s on 16 vCPUs (Intel Xeon 6975P-C)."]}